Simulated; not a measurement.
{"series": "XPS lines: A vacancy of N, in a stack of amorphous HfO₂ between TaN(001) electrodes with 4.8 more O per nm², by its depth", "what_changes": "its depth. The atom with the hole differs too, as each member says", "about": "These values are gathered from the members' own records, and the series may have further members that aren't given here. A pair of members is compared in the methods that have both. The methods disagree on it if two put it in opposite orders, each by more than any stated margin, and it's otherwise too close to tell if one is within that margin. Signs are counted likewise. A percentage is null where the mean size is within the margin. Agreement between methods doesn't show that they're right.", "quantities": [{"quantity": "the change that the defect makes in an atom's Ta 4f binding energy, in eV", "methods_and_checks": ["XPS binding energies by ΔSCF in VASP 6.6.1, with plane waves to 420 eV and PAW potentials, in the meta-GGA r²SCAN, the meta-GGA LAK and the GGA PBEsol, each self-consistent. A binding energy is the total energy with one core electron taken from one atom, less the ground state's, with the atoms held. The valence electrons relax about the hole. The hole is spherical and has no spin, and the other core electrons are frozen, so there are no multiplets, spin–orbit splittings, satellites or widths. The structures were relaxed beforehand in our DFT code's r²SCAN. The runs have the one k-point (¼, ¼, 0), 0.2 eV of Gaussian smearing and no spin. The electron goes to the Fermi level, so the cell stays neutral. The hole's periodic images are removed by this study's own model of a Gaussian charge between grounded plates, with the oxide's calculated optical permittivity. The metal's electrons screen the hole, partly on its own atom, whose gain is counted in the bands within about 1 eV of the Fermi level. Holes are made only in the metal and within about 5.5 Å of it, since in so small a cell a further one and its images can pull the oxide's conduction band down to the Fermi level. The defect has the lowest form that a search found near its site, from starts that were built by rule or proposed by learned potentials. It's named as it was built, and its bonds show what it became. Only a few of the added and near atoms have a hole. Most near ones were picked for a bond to an added atom or for the largest change of their potential in our DFT code, so they aren't typical. The Fermi level sets its charge. Its own images are removed by that model too, with the static permittivity and a charge that is fitted to the far atoms' levels. Each binding energy is calculated as a difference from the same line in a gas. A shift uses no measured value. Against measurements, this study's HSE06 values (r²SCAN's at metals) were off on average by 0.32 eV (28.4%) in 55 shifts of atoms at interfaces or defects (with the right sign in 50 of the 51 of 0.3 eV or more), 0.33 eV (12.1%) in 16 shifts between layers (with the right sign in 16 of the 16 of 0.3 eV or more) and 0.42 eV (42% of a typical shift of 1 eV) in 38 lines counted from another element's or from a metal's Fermi level. Our marks are 25% with nine right signs in ten for each of the first two groups, and 0.5 eV for the third. By those, the first misses. Without GeO₂'s values, whose miss led us to change Ge's PAW file, the first group was 0.29 eV (26.6%) off, and the first misses. 49 more measured values have no calculated one. A measured peak's assignment to a bonding is itself often inferred, and some were measured on another shell, as Ga's and Ge's 3d. As a test of the frozen core, HSE06's shifts between gas molecules were set against all-electron ΔSCF in PySCF: Ta 4f was, in one shift, 0.02 eV (1%) too small. Each value is one atom's, in one small model, and atoms of one bonding differ by a few tenths of an eV in a glass. The core is frozen but for the hole."], "members": [{"member": "a vacancy of N (built at N68), 4.4 Å into the electrode from the electrode's outer plane at interface 1: Ta71, 2.1 Å from the defect's centre, with bonds to five N and one Ta", "r²SCAN": -0.57, "LAK": -0.57, "PBEsol": -0.57}, {"member": "a vacancy of N (built at N113), 0.3 Å outside the electrode's outer plane at interface 1: Ta125, 2.3 Å from the defect's centre, with bonds to four N and one O", "note": "With the defect, O217 lies 1.7 Å from its own site in the clean stack; 6 bonds beyond the defect's own atoms have formed or broken, so the changes include a rearrangement of the stack.", "r²SCAN": -0.66, "LAK": -0.69, "PBEsol": -0.59}], "agreement": {"margin": 0.1, "all methods": {"on_each_member's_sign": {"agree": 2, "disagree": 0}, "on_each_pair's_order": {"agree": 0, "disagree": 0, "too_close_to_tell": 1}}, "LAK against r²SCAN": {"on_each_member's_sign": {"agree": 2, "disagree": 0}, "on_each_pair's_order": {"agree": 0, "disagree": 0, "too_close_to_tell": 1}, "mean_difference": -0.015, "mean_absolute_difference_as_percent_of_the_mean_size": 2.4, "mean_absolute_difference_in_changes_between_members_as_percent_of_their_mean_size": null}, "PBEsol against r²SCAN": {"on_each_member's_sign": {"agree": 2, "disagree": 0}, "on_each_pair's_order": {"agree": 0, "disagree": 0, "too_close_to_tell": 1}, "mean_difference": 0.035, "mean_absolute_difference_as_percent_of_the_mean_size": 5.7, "mean_absolute_difference_in_changes_between_members_as_percent_of_their_mean_size": null}}}]}